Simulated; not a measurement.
{"formula": "Gd3Rh2Ag", "space_group": "P4/mmm", "property": "magnetic ground state among collinear orders", "method": {"name": "r²SCAN", "program": "dft", "known_error": "On compounds whose moments are Gd's in our tests, it told rightly whether a magnet has a net moment or is an antiferromagnet in 74 of 88, and gave a net moment to 14 of the 68 antiferromagnets. Its competing phases and elements may have used any of our builds. Put on one zero, their energies agreed within 0.13 meV per atom in nine of ten, but about one magnetic run in fifty ended in another state."}, "notes": ["The moments are spins alone, and a site's is that within a sphere whose radius is about 0.4 of its atom's shortest bond.", "A label such as Gd1 counts that element's sites, in the structure's order.", "The polarisation is averaged over about 0.1 eV.", "r²SCAN can choose the wrong magnetic order in a metal."], "caution": "Some of these results are doubtful; see the notes after them.", "structure": {"cell": {"a": 3.468, "c": 10.871}, "sites": [["Gd", "1a", 0, 0, 0], ["Gd", "2g", 0, 0, 0.3139], ["Rh", "2h", 0.5, 0.5, 0.1615], ["Ag", "1d", 0.5, 0.5, 0.5]], "relaxed_in": "r²SCAN", "starting_structure": "a guess, made by putting other elements into another crystal's structure, and relaxing or resizing it with learned potentials"}, "values": {"magnetic_order": "ferromagnetic", "kind_of_order_is_decided_in_this_method": false, "net_moment_μB_per_formula_unit": 21.59, "magnetisation_T": 1.92, "site_moments_μB": {"Gd1": 7.09, "Gd2": 7.12, "Rh": -0.26, "Ag": 0.04}, "spin_polarisation_at_fermi_level_percent": 12, "list_of_orders": [{"order": "spins opposed in all of the Gd1–Gd2 pairs at 3.40 Å, half of the Gd1–Gd1 pairs at 3.48 Å and all of the Gd2–Gd2 pairs at 4.03 Å", "energy_meV_per_magnetic_atom": -0.3}, {"order": "parallel spins", "energy_meV_per_magnetic_atom": 0}, {"order": "spins opposed in none of the Gd1–Gd2 pairs at 3.40 Å, half of the Gd1–Gd1 pairs at 3.48 Å and all of the Gd2–Gd2 pairs at 4.03 Å", "energy_meV_per_magnetic_atom": 0.2}]}, "ground_state": {"method": "r²SCAN", "program": "dft", "energy_above_hull_meV_per_atom": 0}, "notes_on_the_results": {"notes": ["By their coarse meshes of k-points, the list's energies can be several meV off.", "The magnetic order is undecided, since the lowest states are too close to rank with confidence. One of them has opposed spins and no net moment, and the values are for another. The opposed moments on Rh are too small to count in the order's name, and over 0.5 μB they would make it ferrimagnetic.", "This is the lowest state found from 13 collinear starts. The list's distances and energies, per Gd, are from rougher runs with fewer k-points, on the structure relaxed from parallel spins. With the two compared states relaxed and with the full k-points, the best other state lies 2.6 meV per Gd higher. The list leaves out further states, from +1.9 up."]}}